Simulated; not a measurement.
{"formula": "CsAg2VSe4", "space_group": "Ama2", "property": "orbital make-up of the electronic states", "method": {"name": "r²SCAN+rVV10, with Löwdin's projections of the states", "program": "our DFT code", "known_error": "In our tests on 61 crystals, our DFT code and VASP agreed within 0.05 eV on a centre and 1 point on a share nine times in ten, but another choice of orbitals often changes a share by 10 to 60% of itself, and typically moves a centre by 0.1 eV, or by 0.3 for an early metal's d and 0.7 for a metal's p."}, "notes": ["Our DFT code projects the states on free atoms' orbitals, made orthogonal by Löwdin's method, and our own script averages over energy, so counts and shares are approximate.", "A shell's centre is the mean energy of the middle 80% of its filled states, over all its element's atoms, and its marks are the means around their 10% and 90% points. Its count includes its share of the bonds, so a formally empty shell has one too.", "Energies are from the valence-band top, and states are counted down to −12 eV, or −17 for Cs 5p, V 3d and Se 4p. A shell may have gaps between its marks, so its centre is a mean and needn't be a level. Weight in a distant band can pull a mark far out, and the centre too.", "The shares of the highest filled and the lowest empty state are means over any states that are degenerate with them. Those within 0.3 eV can differ, since a flatter band nearby can outweigh that state.", "The rest of the states lies in shells that aren't named, such as most elements' outer s, or in no orbital, as between the atoms. Most metals' empty p shells aren't projected on, so their neighbours' counts and shares take in part of that weight.", "The empty d shell of Cs isn't projected on, so the other atoms' shares take in part of that weight.", "These states are calculated without spin–orbit coupling, which would split Cs 5p and Se 4p.", "The remaining notes are on the crystal's structure and ground state.", "r²SCAN+rVV10 puts Cu's and Ag's filled d levels too high, so such a compound's gap is typically 0.6 to 1.1 eV too narrow, and can close."], "structure": {"cell": {"a": 7.899, "b": 19.527, "c": 6.031}, "sites": [["Cs", "4b", 0.25, 0.1799, 0], ["Ag", "4a", 0, 0, 0.3162], ["Ag", "4b", 0.25, 0.3867, 0.2488], ["V", "4b", 0.25, 0.3864, 0.7498], ["Se", "4b", 0.25, 0.2897, 0.5379], ["Se", "4b", 0.25, 0.4866, 0.5308], ["Se", "8c", 0.0046, 0.3768, 0.966]], "relaxed_in": "r²SCAN+rVV10", "starting_structure": "a guess, made by putting other elements into another crystal's structure, and relaxing or resizing it with learned potentials"}, "values": {"filled_shells": {"Cs 5p": {"electrons_per_atom": 6.0, "centre_eV": -8.36, "lower_mark_eV": -8.4, "upper_mark_eV": -8.3}, "Ag 4d": {"electrons_per_atom": 9.7, "centre_eV": -4.01, "lower_mark_eV": -5.0, "upper_mark_eV": -2.0}, "V 3d": {"electrons_per_atom": 3.8, "centre_eV": -2.55, "lower_mark_eV": -5.5, "upper_mark_eV": -1.6}, "Se 4p": {"electrons_per_atom": 4.7, "centre_eV": -2.65, "lower_mark_eV": -4.8, "upper_mark_eV": -0.6}}, "shares_within_0.3_eV_of_the_valence_band_top_percent": {"Se 4p": 75, "Ag 4d": 19, "V 3d": 3, "the rest": 3}, "shares_within_0.3_eV_of_the_conduction_band_bottom_percent": {"V 3d": 70, "Se 4p": 22, "Ag 4d": 3, "the rest": 5}, "shares_of_the_highest_filled_state_percent": {"Se 4p": 75, "Ag 4d": 20, "V 3d": 2, "the rest": 3}, "shares_of_the_lowest_empty_state_percent": {"V 3d": 74, "Se 4p": 19, "Ag 4d": 3, "the rest": 4}}, "ground_state": {"method": "r²SCAN+rVV10", "program": "our DFT code", "energy_above_hull_meV_per_atom": 3, "magnetic_order": "none"}, "notes_on_the_results": {"notes": ["The highest energy at which Cs 5p holds most of the states is −8.25 eV, and the next band begins 2.80 eV above that."]}, "run_times": {"this_property": ["Our DFT code, r²SCAN+rVV10 single point with density of states (16 atoms, 100 k-points, 700-point k-mesh for the density of states): 3.3 min on 16 vCPUs (Intel Xeon)."]}}